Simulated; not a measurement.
{"series": "Wet etching by HF₂⁻, with 1 further water molecule: Si–OSiH₃, with OH or F on the centre", "what_changes": "the number of F groups on the centre", "about": "These values are gathered from the members' own records, and the series may have further members that aren't given here. A pair of members is compared in the methods that have both. The methods disagree on it if two put it in opposite orders, each by more than any stated margin, and it's otherwise too close to tell if one is within that margin. Signs are counted likewise. A percentage is null where the mean size is within the margin. Agreement between methods doesn't show that they're right.", "quantities": [{"quantity": "the free-energy barrier at 25 °C, in kJ/mol, as the largest rise from the separate reactants, their complex or an intermediate", "methods_and_checks": ["Each cluster is a free molecule, whose name gives the bond that breaks after a dash, or as atoms 1 and 2 of its SMILES, and one step's rate isn't a film's etch rate. The functionals' values are def2-TZVPD single points by PySCF 2.15.1, in SMD water unless another continuum is named, on B3LYP-D4's structures, which a learned potential proposed, and with B3LYP-D4's vibrations. Any CCSD(T) is Psi4 1.11's DLPNO, with MP2's correction to the basis limit and ωB97M-V's solvation. The separate reactants are the cluster alone, and the etchant with its waters, each at 1 mol/L but for water, which is pure. Every method's barrier is along the path whose top is the lowest found by ωB97M-V, though it may start from a minimum beside that path, and every method's highest free energy is on that same path, which needn't be the lowest by the other methods. These calculations missed their check against measurements. ωB97M-V's barriers are 13 kJ/mol (17%) off on average for molecules in water, and order 49 of 53 clearly different pairs rightly, but its differences are about as far off as the measured ones are large. Against films' etch rates it's 27 kJ/mol (30%) off for Si, Ge and their compounds, and 44 (54%) too low for metals' oxides. It orders only 24 of 35 clear pairs of films rightly, and wrongly makes nitride faster than silica in dilute HF, and Ge slower than Si in H₂O₂.", "The continuum alone hydrates a small ion too weakly, so with few waters the separate reactants lie too high, by tens of kJ/mol where there are none, and the levels above them are too low. The barrier can still be much higher, with so little water to carry a proton or hydrate the group that leaves."], "members": [{"member": "Si(OH)₃–OSiH₃", "note": "Associative.", "ωB97M-V": 38.4, "PBE0-D3(BJ)": 44.3, "r²SCAN-D4": 37.5, "LC-ωPBE-D3(BJ)": 46.6, "CCSD(T)": 41.0, "ωB97M-V in C-PCM": 41.2}, {"member": "Si(OH)₂F–OSiH₃", "note": "Associative.", "ωB97M-V": 31.7, "PBE0-D3(BJ)": 36.9, "r²SCAN-D4": 29.6, "LC-ωPBE-D3(BJ)": 40.0, "CCSD(T)": 34.0, "ωB97M-V in C-PCM": 35.0}, {"member": "Si(OH)F₂–OSiH₃", "note": "Associative.", "ωB97M-V": 39.8, "PBE0-D3(BJ)": 38.1, "r²SCAN-D4": 34.8, "LC-ωPBE-D3(BJ)": 41.8, "CCSD(T)": 41.6, "ωB97M-V in C-PCM": 43.9}, {"member": "SiF₃–OSiH₃", "note": "Associative.", "ωB97M-V": 27.8, "PBE0-D3(BJ)": 32.6, "r²SCAN-D4": 26.2, "LC-ωPBE-D3(BJ)": 32.3, "CCSD(T)": 31.6, "ωB97M-V in C-PCM": 32.2}], "agreement": {"margin": 4.0, "all methods": {"on_each_member's_sign": {"agree": 4, "disagree": 0}, "on_each_pair's_order": {"agree": 3, "disagree": 0, "too_close_to_tell": 3}}, "PBE0-D3(BJ) against ωB97M-V": {"on_each_member's_sign": {"agree": 4, "disagree": 0}, "on_each_pair's_order": {"agree": 3, "disagree": 0, "too_close_to_tell": 3}, "mean_difference": 3.55, "mean_absolute_difference_as_percent_of_the_mean_size": 12.8, "mean_absolute_difference_in_changes_between_members_as_percent_of_their_mean_size": 54.3}, "r²SCAN-D4 against ωB97M-V": {"on_each_member's_sign": {"agree": 4, "disagree": 0}, "on_each_pair's_order": {"agree": 4, "disagree": 0, "too_close_to_tell": 2}, "mean_difference": -2.4, "mean_absolute_difference_as_percent_of_the_mean_size": 7.0, "mean_absolute_difference_in_changes_between_members_as_percent_of_their_mean_size": 30.0}, "LC-ωPBE-D3(BJ) against ωB97M-V": {"on_each_member's_sign": {"agree": 4, "disagree": 0}, "on_each_pair's_order": {"agree": 3, "disagree": 0, "too_close_to_tell": 3}, "mean_difference": 5.75, "mean_absolute_difference_as_percent_of_the_mean_size": 16.7, "mean_absolute_difference_in_changes_between_members_as_percent_of_their_mean_size": 52.9}, "CCSD(T) against ωB97M-V": {"on_each_member's_sign": {"agree": 4, "disagree": 0}, "on_each_pair's_order": {"agree": 4, "disagree": 0, "too_close_to_tell": 2}, "mean_difference": 2.63, "mean_absolute_difference_as_percent_of_the_mean_size": 7.6, "mean_absolute_difference_in_changes_between_members_as_percent_of_their_mean_size": 14.8}, "ωB97M-V in C-PCM against ωB97M-V": {"on_each_member's_sign": {"agree": 4, "disagree": 0}, "on_each_pair's_order": {"agree": 4, "disagree": 0, "too_close_to_tell": 2}, "mean_difference": 3.65, "mean_absolute_difference_as_percent_of_the_mean_size": 10.6, "mean_absolute_difference_in_changes_between_members_as_percent_of_their_mean_size": 13.1}}}, {"quantity": "the path's highest free energy above the separate reactants at 25 °C, in kJ/mol", "methods_and_checks": ["Each cluster is a free molecule, whose name gives the bond that breaks after a dash, or as atoms 1 and 2 of its SMILES, and one step's rate isn't a film's etch rate. The functionals' values are def2-TZVPD single points by PySCF 2.15.1, in SMD water unless another continuum is named, on B3LYP-D4's structures, which a learned potential proposed, and with B3LYP-D4's vibrations. Any CCSD(T) is Psi4 1.11's DLPNO, with MP2's correction to the basis limit and ωB97M-V's solvation. The separate reactants are the cluster alone, and the etchant with its waters, each at 1 mol/L but for water, which is pure. Every method's barrier is along the path whose top is the lowest found by ωB97M-V, though it may start from a minimum beside that path, and every method's highest free energy is on that same path, which needn't be the lowest by the other methods. These calculations missed their check against measurements. ωB97M-V's barriers are 13 kJ/mol (17%) off on average for molecules in water, and order 49 of 53 clearly different pairs rightly, but its differences are about as far off as the measured ones are large. Against films' etch rates it's 27 kJ/mol (30%) off for Si, Ge and their compounds, and 44 (54%) too low for metals' oxides. It orders only 24 of 35 clear pairs of films rightly, and wrongly makes nitride faster than silica in dilute HF, and Ge slower than Si in H₂O₂.", "The continuum alone hydrates a small ion too weakly, so with few waters the separate reactants lie too high, by tens of kJ/mol where there are none, and the levels above them are too low. The barrier can still be much higher, with so little water to carry a proton or hydrate the group that leaves."], "members": [{"member": "Si(OH)₃–OSiH₃", "ωB97M-V": 38.4, "PBE0-D3(BJ)": 44.3, "r²SCAN-D4": 35.3, "LC-ωPBE-D3(BJ)": 46.6, "CCSD(T)": 41.0, "ωB97M-V in C-PCM": 41.2}, {"member": "Si(OH)₂F–OSiH₃", "ωB97M-V": 31.7, "PBE0-D3(BJ)": 36.8, "r²SCAN-D4": 25.5, "LC-ωPBE-D3(BJ)": 40.0, "CCSD(T)": 34.0, "ωB97M-V in C-PCM": 35.0}, {"member": "Si(OH)F₂–OSiH₃", "ωB97M-V": 29.4, "PBE0-D3(BJ)": 34.7, "r²SCAN-D4": 23.1, "LC-ωPBE-D3(BJ)": 38.8, "CCSD(T)": 32.4, "ωB97M-V in C-PCM": 32.6}, {"member": "SiF₃–OSiH₃", "ωB97M-V": 27.3, "PBE0-D3(BJ)": 31.2, "r²SCAN-D4": 24.3, "LC-ωPBE-D3(BJ)": 31.9, "CCSD(T)": 30.6, "ωB97M-V in C-PCM": 32.2}], "agreement": {"margin": 4.0, "all methods": {"on_each_member's_sign": {"agree": 4, "disagree": 0}, "on_each_pair's_order": {"agree": 3, "disagree": 0, "too_close_to_tell": 3}}, "PBE0-D3(BJ) against ωB97M-V": {"on_each_member's_sign": {"agree": 4, "disagree": 0}, "on_each_pair's_order": {"agree": 4, "disagree": 0, "too_close_to_tell": 2}, "mean_difference": 5.05, "mean_absolute_difference_as_percent_of_the_mean_size": 15.9, "mean_absolute_difference_in_changes_between_members_as_percent_of_their_mean_size": 17.4}, "r²SCAN-D4 against ωB97M-V": {"on_each_member's_sign": {"agree": 4, "disagree": 0}, "on_each_pair's_order": {"agree": 3, "disagree": 0, "too_close_to_tell": 3}, "mean_difference": -4.65, "mean_absolute_difference_as_percent_of_the_mean_size": 14.7, "mean_absolute_difference_in_changes_between_members_as_percent_of_their_mean_size": 36.5}, "LC-ωPBE-D3(BJ) against ωB97M-V": {"on_each_member's_sign": {"agree": 4, "disagree": 0}, "on_each_pair's_order": {"agree": 4, "disagree": 0, "too_close_to_tell": 2}, "mean_difference": 7.62, "mean_absolute_difference_as_percent_of_the_mean_size": 24.1, "mean_absolute_difference_in_changes_between_members_as_percent_of_their_mean_size": 40.7}, "CCSD(T) against ωB97M-V": {"on_each_member's_sign": {"agree": 4, "disagree": 0}, "on_each_pair's_order": {"agree": 3, "disagree": 0, "too_close_to_tell": 3}, "mean_difference": 2.8, "mean_absolute_difference_as_percent_of_the_mean_size": 8.8, "mean_absolute_difference_in_changes_between_members_as_percent_of_their_mean_size": 9.6}, "ωB97M-V in C-PCM against ωB97M-V": {"on_each_member's_sign": {"agree": 4, "disagree": 0}, "on_each_pair's_order": {"agree": 3, "disagree": 0, "too_close_to_tell": 3}, "mean_difference": 3.55, "mean_absolute_difference_as_percent_of_the_mean_size": 11.2, "mean_absolute_difference_in_changes_between_members_as_percent_of_their_mean_size": 18.0}}}]}